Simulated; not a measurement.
{"formula": "PtGa8O8", "space_group": "Fm-3m", "property": "elastic stiffness", "method": {"name": "r²SCAN, from the stresses under strains of about 1% with the atoms relaxed, at 0 K", "program": "dft", "known_error": "In our tests of r²SCAN on semiconductors and insulators without moments, the bulk modulus was typically 6% from the measured one (167 crystals), and the shear modulus 4%, mostly too high (57)."}, "notes": ["The constants are the independent ones, in Voigt's notation.", "The first three moduli are a polycrystal's, as Hill's means of Reuss's and Voigt's bounds, and they give the sound speeds and the Debye temperature. The hydrostatic bulk modulus is a single crystal's, in the limit of zero pressure. The minimum conductivity is Cahill's estimate of what vibrations alone would carry in the same solid fully disordered, at high temperature, and isn't the crystal's.", "An elastically stable crystal can still have unstable vibrations.", "The values leave out spin–orbit coupling.", "The remaining notes are on the crystal's structure and ground state.", "In our tests on compounds of Rh, Ir, Pd, Pt or Au with oxygen or a halogen, the gap in r²SCAN was typically 30 to 50% narrower than HSE06's, which may itself be too wide.", "With spin–orbit coupling a gap in r²SCAN is usually too narrow, so it needn't be nearer the real one than the gap without."], "structure": {"cell": {"a": 9.405}, "sites": [["Pt", "4a", 0, 0, 0], ["Ga", "8c", 0.25, 0.25, 0.25], ["Ga", "24e", 0.2573, 0, 0], ["O", "32f", 0.364, 0.364, 0.364]], "relaxed_in": "r²SCAN", "starting_structure": "a guess, made by putting other elements into another crystal's structure, and relaxing or resizing it with learned potentials"}, "values": {"bulk_modulus_GPa": 171, "shear_modulus_GPa": 73.8, "young_modulus_GPa": 194, "poisson_ratio": 0.31, "elastically_stable": true, "elastic_constants_GPa": {"C11": 352, "C12": 80.6, "C44": 47.9}, "density_g_per_cm3": 7.03, "hydrostatic_bulk_modulus_GPa": 171, "bulk_modulus_bounds_GPa": [171, 171], "shear_modulus_bounds_GPa": [64.6, 83.0], "universal_anisotropy_index": 1.4, "bulk_over_shear_modulus": 2.32, "young_moduli_along_x_y_z_GPa": [322, 322, 322], "linear_compressibilities_along_x_y_z_per_TPa": [1.95, 1.95, 1.95], "longitudinal_sound_speed_km_per_s": 6.19, "transverse_sound_speed_km_per_s": 3.24, "mean_sound_speed_km_per_s": 3.62, "debye_temperature_K": 468, "minimum_lattice_thermal_conductivity_W_per_m_K": 1.3}, "ground_state": {"method": "r²SCAN", "program": "dft", "energy_above_hull_meV_per_atom": 1, "magnetic_order": "none"}, "run_times": {"this_property": ["r²SCAN relaxation in a fixed cell for the elastic constants, 2 runs (17 atoms, 5×5×5 k-mesh, 5 steps): 12 s each on 16 vCPUs (AMD EPYC)."]}}